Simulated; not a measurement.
{"formula": "KBaSbO4", "space_group": "I4mm", "property": "effective masses", "method": {"name": "r²SCAN without spin–orbit coupling or phonons, as the bare bands' conductivity masses, averaged over each edge's carriers at 300 K", "program": "The DFT code and BoltzTraP2 26.3.1", "known_error": "We have no test on bands as narrow as its holes', whose masses depend strongly on the functional, and whose real carriers often hop as small polarons, while in our tests the electrons' masses of 12 semiconductors were 8% off HSE06's."}, "notes": ["A carrier's mass is the harmonic mean over directions.", "The distance to the next band is the least at one k-point, among the states within 0.1 eV of the edge.", "Coordinates of k are in the reciprocal axes of the conventional cell.", "The remaining notes are on the crystal's structure and ground state.", "The gap in r²SCAN is typically 20 to 30% too narrow, by our tests."], "values": {"electron_mass_mₑ": 0.56, "electron_masses_by_direction_mₑ": {"in the ab plane": 0.48, "along c": 0.85}, "electron_density_of_states_mass_mₑ": 0.56, "effective_density_of_conduction_states_at_300_K_per_cm3": 1.1e+19, "conduction_bottom_at": "Γ", "distance_to_the_next_conduction_band_eV": 2.31, "hole_mass_mₑ": 3.4, "hole_masses_by_direction_mₑ": {"in the ab plane": 3.6, "along c": 2.9}, "hole_density_of_states_mass_mₑ": 5.0, "effective_density_of_valence_states_at_300_K_per_cm3": 2.8e+20, "valence_top_at": "zone-boundary point k = (0.5, 0.5, 0)", "distance_to_the_next_valence_band_eV": 0.0}, "structure": {"cell": {"a": 4.058, "c": 13.243}, "sites": [["K", "2a", 0, 0, 0], ["Ba", "2a", 0, 0, 0.3024], ["Sb", "2a", 0, 0, 0.6442], ["O", "2a", 0, 0, 0.4995], ["O", "2a", 0, 0, 0.7931], ["O", "4b", 0, 0.5, 0.1535]], "relaxed_in": "r²SCAN", "starting_structure": "a guess, made by putting other elements into another crystal's structure, and relaxing or resizing it with learned potentials"}, "ground_state": {"method": "r²SCAN", "program": "dft", "energy_above_hull_meV_per_atom": 0, "magnetic_order": "none"}, "run_times": {"this_property": ["r²SCAN single point with band energies, 4 runs (7 atoms, 100 k-points): from 7 s (bands at 3 k-points) to 16 s (bands at 191 k-points) on 4 vCPUs, summing to 49 s.", "r²SCAN single point with band energies, 2 runs (7 atoms, 100 k-points, bands at 320 k-points): 8 to 9 s each on 16 vCPUs (AMD EPYC).", "BoltzTraP2, band interpolation and Boltzmann transport (7 atoms, 4 bands, 478 irreducible k-points): 22 s on 4 vCPUs (Intel Xeon).", "Together these used 9.3 vCPU-minutes."]}}